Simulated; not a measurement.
{"property": "local vibrational modes of a defect", "host": "β-Ga₂O₃", "formula": "Ga2O3", "defect": "C on a site of O paired with an interstitial H", "symbol": "C_O–H_i", "charge": "+3", "space_group_of_the_host": "C2/m", "series": ["Local modes of an interstitial H paired with another defect, in β-Ga₂O₃", "Local modes of C_O–H_i in β-Ga₂O₃, by charge", "Local modes of C_O–H_i(+3) across hosts"], "method": "Every value is calculated by DFT, and not measured, in the plane-wave PAW program VASP 6.6.1, and is in the meta-GGA r²SCAN unless it's under another method's name. The cell has 80 sites, on the lattice of r²SCAN in our DFT code, with one mean-value k-point, a cutoff of 500 eV and the PAW files C_GW_new, Ga_d_GW, H_GW and O_GW_new. Its charge has a uniform background, and its forces no correction for that. Each run began with a rough one in PBEsol, from neutral atoms, whose mismatch in charge can set off a BRMIX warning there. The form and spin that it starts from were the lowest at this charge in HSE06, in a search of many sites, shapes and spins in our DFT code, on an earlier build, in which this charge is stable for some Fermi levels. That leaves out states whose carrier spreads into the host's bands. Such a search misses a lower form in about 4% of cases. r²SCAN relaxed that start, and moved each light atom (H#2 and C#1) by ±0.02 Å along three axes. The other force constants began as the perfect supercell's in r²SCAN, with guessed springs for new bonds. Those that a local mode needs were then calculated, by further moves along it, until at least 95% of it lay along calculated moves. That analysis is by our own code. To compare methods, the screened hybrid HSE06 and the GGAs PBEsol and RPBE were each set to relax the defect in that cell, and to move it there along the highest of those modes, up to three (only the highest of a degenerate set), allowing for a small change in their shape. All keep that one lattice. Each method's own would change its values. A stretch's anharmonic levels solve Schrödinger's equation on r²SCAN's curve along that mode alone. That leaves out its coupling to bends, rotation and the neighbours' own motion, which matters most for H between two atoms or in a strong hydrogen bond. There is no dispersion term, spin–orbit coupling, temperature or zero-point expansion of the lattice.", "lab_check": "For modes of H, r²SCAN passed a check against 43 measured lines, mostly stretches, in Si, Ge, III–V and II–VI compounds and oxides. Taking the anharmonic fundamental where one is given, it was 3.3% off on average and 12% at worst, and its changes between defects in one host were 15% off, with the right sign in all 61 that were over 3%. Ten of those stretches have only a harmonic value, which was 5% too high on average. With the same anharmonic shifts, HSE06 was about 4% off (mostly too high), PBEsol 6% (mostly too low) and RPBE 3%. For modes of heavier atoms, r²SCAN passed a check against 45 measured lines in semiconductors, with none in an oxide. It found no mode for one. Its harmonic values of the rest were 2.0% off on average and 9% at worst, and its changes between defects in one host were 8% off, with the right sign in 269 of the 270 that were over 3%. HSE06 was about 2% off, and PBEsol and RPBE 3 to 4% too low. Over both H and heavier atoms, 45 isotope shifts were 4.6% off. Most of the measured lines were read in abstracts, reviews and tables, and no mode in a gap of the host's bands was among them.", "known_error": "In 95 defects in oxides, nitrides and other crystals with wide gaps, a cell of about twice this size changed local modes by 0.5% on average and 2.6% at most, but for one that relaxed otherwise. A 2×2×2 k-mesh changed those of about 120 defects by 0.2% on average and 3% at most. Harder PAW files at 950 eV changed 115 defects' modes by 0.5% on average and 7% at most. Moving every atom changed three defects' by at most 0.2%. A mode near a band's edge can count as local in one cell and not in another, and one can be missed if it's weakly localised, above all in a gap, or if it lies mostly on a displaced neighbour. Under 1,000 cm⁻¹ HSE06's values, which come from its forces, are now and then rough. ", "definitions": "A local mode here lies outside the perfect crystal's phonon bands (over 1% above their top, or in a gap and 2.5% clear of them), and has at least 30% of its kinetic energy on the light atoms and their neighbours. The defect's other atoms may have modes of their own, which are given apart, and only where they were calculated and lie over 2% above the bands. The point group is that of the atoms within about 3 Å of the defect, to 0.05 Å. Modes that it makes degenerate are given as one, at their mean, since the cell's shape and its k-points can split them, and can lower the point group too. Wavenumbers are harmonic unless they're called anharmonic, and are for each element's commonest isotope. Whether a mode shows in infrared absorption or Raman scattering isn't calculated. A light atom's force constants and own wavenumbers are with every other atom held, along its three principal axes, and aren't lines of a spectrum. Its quartiles are those of the wavenumbers among which its kinetic energy along that axis is shared once all atoms move. Inside the host's bands these are rough, since they rest mostly on the perfect crystal's force constants, and are no sharp lines. A small v is a vacancy.", "structure_in_r²SCAN": {"shape": "One C lies between the sites, with 1 H at 1.09 Å, 2 O at 1.45 to 1.46 Å and 1 Ga at 2.00 Å. One H lies between the sites, with 1 C at 1.09 Å, 4 O at 2.06 to 2.18 Å and 4 Ga at 2.42 to 2.47 Å. A 3-fold site of O is empty, 1.36 Å from the C and 1.09 Å from the H. Those two atoms are 1.09 Å apart. Of the host's other atoms, these have drawn apart: Ga–O from 1.94 to 2.71 Å and O–Ga from 1.94 to 2.67 Å.", "point_group": "C1, but within 0.15 Å of Cs", "atoms_Å": {"C#1": "0.000 0.000 0.000", "H#2": "-0.160 0.008 1.078", "O#3": "0.837 -1.148 -0.310", "O#4": "0.851 1.137 -0.321", "Ga#5": "-1.574 0.002 -1.238"}, "largest_force_left_eV/Å": 0.007}, "electrons_in_r²SCAN": {"net_spin_μB": 0, "least_gap_within_one_spin_at_the_k_point_eV": 3.4, "energies_of_other_net_spins_above_it_unrelaxed_eV": {"2 μB": 3.57}}, "top_of_the_host's_phonon_bands_in_r²SCAN": "809 cm⁻¹, from the force constants of a perfect cell of 170 sites. Those lack the long-range field of the longest longitudinal optical waves, which may lie higher, or in a gap. Without that field a gap among the optical bands can also close, and a mode in it then isn't listed.", "local_modes": [{"r²SCAN_wavenumber_cm⁻¹": 3060, "degeneracy": 1, "lies": "278% above the host's phonon bands", "motion": "It mainly stretches C#1–H#2.", "shares_of_its_kinetic_energy": {"H#2": 0.93, "C#1": 0.07}, "moves_for_a_longest_of_1": {"C#1": "0.01 0.00 -0.08", "H#2": "-0.14 0.01 0.99"}, "changes_of_bonds_with_those_moves": {"C#1–H#2": 1.08}, "isotopes_in_r²SCAN": [{"change": "D in place of H at H#2", "wavenumber_cm⁻¹": 2247, "shift_cm⁻¹": -813.1, "ratio_of_H's_to_D's": 1.362}, {"change": "¹³C in place of ¹²C at C#1", "wavenumber_cm⁻¹": 3051, "shift_cm⁻¹": -8.6}], "anharmonic_in_r²SCAN": {"fundamental_cm⁻¹": 2935, "change_from_the_harmonic_%": -4.1, "first_overtone_cm⁻¹": 5746, "fundamental_with_D_cm⁻¹": 2179, "ratio_of_H's_to_D's": 1.347, "change_in_C#1–H#2_in_Å_and_energy_in_eV": ["-0.277 2.235", "-0.139 0.407", "0.000 0.000", "0.139 0.237", "0.277 0.743", "0.416 1.337"]}, "by_method_cm⁻¹": {"r²SCAN": 3060, "HSE06": 3071, "PBEsol": 2922, "RPBE": 3016}, "methods'_range_as_%_of_their_mean": 4.9}, {"r²SCAN_wavenumber_cm⁻¹": 1356, "degeneracy": 1, "lies": "68% above the host's phonon bands", "motion": "H#2 moves across its bond to C#1: a bend, or wag.", "shares_of_its_kinetic_energy": {"H#2": 0.82, "C#1": 0.14, "O#4": 0.02}, "moves_for_a_longest_of_1": {"C#1": "0.08 0.01 0.09", "H#2": "-0.99 -0.10 -0.06"}, "changes_of_bonds_with_those_moves": {"C#1–Ga#5": 0.12}, "isotopes_in_r²SCAN": [{"change": "D in place of H at H#2", "wavenumber_cm⁻¹": 1063, "shift_cm⁻¹": -292.3, "ratio_of_H's_to_D's": 1.275}, {"change": "¹³C in place of ¹²C at C#1", "wavenumber_cm⁻¹": 1348, "shift_cm⁻¹": -7.6}], "by_method_cm⁻¹": {"r²SCAN": 1356, "HSE06": 1370, "PBEsol": 1295, "RPBE": 1318}, "methods'_range_as_%_of_their_mean": 5.6}, {"r²SCAN_wavenumber_cm⁻¹": 1351, "degeneracy": 1, "lies": "67% above the host's phonon bands", "motion": "H#2 moves across its bond to C#1: a bend, or wag.", "shares_of_its_kinetic_energy": {"H#2": 0.94, "C#1": 0.03, "O#3": 0.02}, "moves_for_a_longest_of_1": {"C#1": "-0.01 0.05 -0.01", "H#2": "0.08 -1.00 0.01"}, "isotopes_in_r²SCAN": [{"change": "D in place of H at H#2", "wavenumber_cm⁻¹": 991, "shift_cm⁻¹": -359.9, "ratio_of_H's_to_D's": 1.363}, {"change": "¹³C in place of ¹²C at C#1", "wavenumber_cm⁻¹": 1350, "shift_cm⁻¹": -1.3}], "by_method_cm⁻¹": {"r²SCAN": 1351, "HSE06": 1363, "PBEsol": 1283, "RPBE": 1311}, "methods'_range_as_%_of_their_mean": 6.1}, {"r²SCAN_wavenumber_cm⁻¹": 966, "degeneracy": 1, "lies": "19% above the host's phonon bands", "shares_of_its_kinetic_energy": {"C#1": 0.64, "O#3": 0.17, "O#4": 0.16}, "moves_for_a_longest_of_1": {"C#1": "-0.96 0.02 0.27", "H#2": "-0.35 0.01 0.35", "O#3": "0.32 -0.29 -0.10", "O#4": "0.32 0.27 -0.10"}, "changes_of_bonds_with_those_moves": {"C#1–O#3": 1.07, "C#1–O#4": 1.03, "C#1–Ga#5": -0.63}, "isotopes_in_r²SCAN": [{"change": "¹³C in place of ¹²C at C#1", "wavenumber_cm⁻¹": 942, "shift_cm⁻¹": -23.8}]}, {"r²SCAN_wavenumber_cm⁻¹": 827, "degeneracy": 1, "lies": "2% above the host's phonon bands, but so near them that the longest longitudinal optical waves, which the cell lacks, may reach it", "shares_of_its_kinetic_energy": {"C#1": 0.51, "O#4": 0.17, "O#3": 0.16}, "moves_for_a_longest_of_1": {"C#1": "-0.03 -1.00 0.00", "H#2": "-0.03 -0.40 0.00", "O#3": "-0.24 0.41 0.03", "O#4": "0.26 0.41 -0.04"}, "changes_of_bonds_with_those_moves": {"C#1–O#3": -1.24, "C#1–O#4": 1.28}, "isotopes_in_r²SCAN": [{"change": "¹³C in place of ¹²C at C#1", "no_value": "It then mixes with other modes, or no longer counts as local."}]}], "light_atoms_in_r²SCAN": [{"atom": "H#2", "neighbours_Å": {"C#1": 1.09}, "principal_axes": [{"axis": "-0.15 0.01 0.99", "force_constant_eV/Å²": 32.3, "own_wavenumber_cm⁻¹": 2953, "quartiles_cm⁻¹": [3060, 3060, 3060]}, {"axis": "-0.02 -1.00 0.00", "force_constant_eV/Å²": 6.37, "own_wavenumber_cm⁻¹": 1311, "quartiles_cm⁻¹": [1350, 1350, 1350]}, {"axis": "0.99 -0.02 0.15", "force_constant_eV/Å²": 5.83, "own_wavenumber_cm⁻¹": 1255, "quartiles_cm⁻¹": [1360, 1360, 1360]}], "harmonic_zero_point_energy_saved_by_D_meV": 97}, {"atom": "C#1", "neighbours_Å": {"H#2": 1.09, "O#3": 1.454, "O#4": 1.456, "Ga#5": 2.003}, "principal_axes": [{"axis": "0.12 -0.01 -0.99", "force_constant_eV/Å²": 53.5, "own_wavenumber_cm⁻¹": 1101, "quartiles_cm⁻¹": [660, 720, 770]}, {"axis": "-0.99 0.01 -0.12", "force_constant_eV/Å²": 33.3, "own_wavenumber_cm⁻¹": 869, "quartiles_cm⁻¹": [650, 970, 970]}, {"axis": "-0.01 -1.00 0.01", "force_constant_eV/Å²": 21.4, "own_wavenumber_cm⁻¹": 697, "quartiles_cm⁻¹": [290, 830, 830]}]}], "bonds_by_method_Å": {"C#1–H#2": {"r²SCAN": 1.09, "HSE06": 1.091, "PBEsol": 1.107, "RPBE": 1.094}}, "host_crystal": {"primitive_cell_Å": ["0.0000 3.0398 0.0000", "-1.3888 0.0000 5.6410", "6.1283 -1.5199 0.0022"], "supercell_matrices": {"80 sites": [[-1, 1, -1], [2, 0, -1], [-3, -1, -1]]}}, "run_times": ["r²SCAN relaxation, force constants and local modes, in VASP, in the small cell (81 atoms): 5,979 s on 16 vCPUs (AMD EPYC).", "HSE06 relaxation and displacements, in VASP, in the small cell (81 atoms): 6,390 s on 32 vCPUs (Intel Xeon).", "PBEsol relaxation and displacements, in VASP, in the small cell (81 atoms): 558 s on 16 vCPUs (AMD EPYC).", "RPBE relaxation and displacements, in VASP, in the small cell (81 atoms): 702 s on 16 vCPUs (AMD EPYC).", "r²SCAN single point at another spin, in VASP, in the small cell (81 atoms): 309 s on 16 vCPUs (AMD EPYC)."]}